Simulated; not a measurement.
{"series": "Thermal ALD from Rh(cod)Cp and CH3OH", "what_changes": "the film or its face", "about": "These values are gathered from the members' own records, and the series may have further members that aren't given here. A pair of members is compared in the methods that have both. The methods disagree on it if two put it in opposite orders, each by more than any stated margin, and it's otherwise too close to tell if one is within that margin. Signs are counted likewise. A percentage is null where the mean size is within the margin. Agreement between methods doesn't show that they're right.", "quantities": [{"quantity": "the lowest temperature at which one dose of the precursor by itself leaves a C atom a nm² in broken ligands, in K", "methods_and_checks": ["Our own mean-field simulations of thermal ALD on one face of the film, every 25 °C from 50 to 650 °C, with rate constants from plane-wave DFT: rev-vdW-DF2's structures and vibrations, and each functional's single points. Doses are 10 Pa of the precursor for 2 s and 100 Pa of each co-reactant for 10 s. optB88-vdW is close kin to rev-vdW-DF2, and RPBE has no dispersion, which can give a molecule a false barrier to landing. The model has only the film's own surface and buries free carbon only where a quantity says so, so it can miss the decomposition that ends a real window. It assumes that by-products never return, so that an uphill cycle can run, that a dose of Si or B limits itself, and that just one layer of a compound film can react in a cycle, and mixes freely. It also assumes that H and a co-reactant's own species don't crowd the precursor's, though in DFT's layers they do. Many windows rest on that, so a note gives rev-vdW-DF2's value with shared crowding where it differs. Each cycle has its own list of steps, whose choice can change a carbon-bearing precursor's growth hundreds of times, and decide whether there is any. A full layer can jam, since a step's products need their whole size in it, which can give a false lack of growth. Growth can be very sensitive to those sizes: making one residue 7% smaller cut one cycle's a hundredfold, and giving fragments that differ only in H their own sizes, in place of one, moved some onsets by over 200 K, in several functionals alike. Growth counts as the film's where it's near its composition, the precursor doesn't go on depositing with its residues, and no one foreign solid stays favoured, with over one atom a nm² of its foreign elements on the face, through all the doses (in unlimited growth, the precursor's) of the last cycle, or of most of the last ones where they swing. One usually is after some dose, so a real film may be impure. Growth doesn't count as self-limited where a longer dose of the precursor, or of a co-reactant with Al or Zn, was found to raise the deposit steeply, to several layers. All four functionals put every checked deposition from a halide, a carbonyl or RuO4 too far uphill, by about half of its enthalpy's mean size, so a lack of growth, or etching, may be false even where they agree. This model missed our pass mark against published processes (70% of each outcome right, and temperatures within 50 K, better than guessing their median and 75% in order). So did an earlier version, whose cases guided its changes. It ran at its own doses, on flat faces, and is fitted to no case, but wasn't built blind to any. Growth counted, self-limited or not, at any temperature that the paper tried, unless one foreign solid stayed favoured. The figures are rev-vdW-DF2's. Its new cases are too few for a pass. Of 6 processes that grew the metal, it grew it in 3, but all of those are just old cases with one more dose. In 6 that grew an oxide or a nitride, it grew no metal, but nothing else either. For 7 precursors, its temperatures of decomposition were a mean 219 K from the published ones (42% of the absolute temperature; +162 K with its sign), or 120 K (23%; +40 K) if their carbon can become graphite, against 85 K for guessing their median. Many of the published ones are only upper bounds, and one is disputed. On the old cases, which are no test of the changes, it grew the metal in 19 of the 24 that did (RPBE in 4, and rev-vdW-DF2 in 2 if every adsorbate crowds every other), and wrongly in 3 of the 11 that didn't. It was off by 78 K (16%; +58 K) in 18 lowest reported temperatures of growth, against 47 K for guessing, and by 267 K (50%; +255 K) in 8 of decomposition, or 126 K (24%; +37 K) with graphite, against 86 K. Temperatures outside 50 to 650 °C count as those ends, and without graphite 9 of the 15 precursors didn't decompose below 650 °C. Most of the processes that grew the metal burn the ligands of Ru, Rh or Ir, and none confirms the model's growth from a chloride, or of a silicide or an aluminide. The model also missed our pass mark on published processes for Co, Cu, Ni, Pt, W and four nitrides, with no silicide or aluminide among them. They were listed beforehand, but the model was then changed after runs on closely related cycles, and a few weren't calculated. In rev-vdW-DF2 it grew the metal in 13 of 15 that did (7 if every adsorbate crowds every other, and 4 in RPBE), though two of those were only a Cu precursor's own decomposition. The count stayed at 13 until more of nitrogen's steps were added, which made it 14, but that came after these results had been seen, so the gain is no test. It grew the metal in just 2 of 12 more that had been set aside as poorer tests. It grew a conducting nitride in 2 of 10 that did, and only from 450 °C. Of 28 that gave an oxide, another nitride or nothing, it wrongly grew the conductor in 11 (4 with that crowding), and nothing in 14. With O₂ or O₃ as the only co-reactant, all 12 processes of Co, Cu, Ni and W really gave oxides, but it gave the metal in 7. It was off by a mean 122 K (23% of the absolute temperature; +89 K with its sign) in 11 lowest reported temperatures of growth, most of all on the nitrides, against 79 K for guessing their median. In 11 temperatures of decomposition, many only bounds and none on Cu or Ni, it was off by 264 K (51%; +264 K), or 135 K (26%; +84 K) with graphite, against 66 K. Those figures count as 650 °C the 2 that didn't grow below that, and the 7 that didn't decompose (1 with graphite)."], "members": [{"member": "Rh(100)", "note": "None up to 923 K in RPBE. Perhaps lower in rev-vdW-DF2, r²SCAN+rVV10 and optB88-vdW. The precursor's carbon has no sink in the model's main runs, so any that stays shuts the face, and limits the growth by assumption. A lack of deposition by the precursor alone, or a window's upper end, is therefore no sign that it's stable. In the other limit, if its carbon can also become graphite with no barrier, which may be too easy, the precursor alone first goes on depositing at 275 °C in rev-vdW-DF2. Only bare C atoms and chains become graphite, so any other fragments can jam the face, and delay that by over 100 K.", "rev-vdW-DF2": 323.0, "r²SCAN+rVV10": 323.0, "optB88-vdW": 323.0}, {"member": "Rh(111)", "note": "None up to 923 K in RPBE. Perhaps lower in rev-vdW-DF2, r²SCAN+rVV10 and optB88-vdW. The precursor's carbon has no sink in the model's main runs, so any that stays shuts the face, and limits the growth by assumption. A lack of deposition by the precursor alone, or a window's upper end, is therefore no sign that it's stable. In the other limit, if its carbon can also become graphite with no barrier, which may be too easy, the precursor alone first goes on depositing at 375 °C in rev-vdW-DF2. Only bare C atoms and chains become graphite, so any other fragments can jam the face, and delay that by over 100 K.", "rev-vdW-DF2": 323.0, "r²SCAN+rVV10": 323.0, "optB88-vdW": 323.0}, {"member": "Rh(211)", "note": "None up to 923 K in RPBE. Perhaps lower in rev-vdW-DF2, r²SCAN+rVV10 and optB88-vdW. In the model all sites are alike, and each fragment and top has the best place that was found, so on this face every site can act as the step's edge, and the terraces have no paths of their own. As the precursor lands, a ligand already lets go of much of its hold on the metal, so its binding includes that, and its first barriers aren't those of the whole molecule. Whether a search finds such a form is partly chance, and can make similar precursors' binding differ by over 2 eV. The precursor's carbon has no sink in the model's main runs, so any that stays shuts the face, and limits the growth by assumption. A lack of deposition by the precursor alone, or a window's upper end, is therefore no sign that it's stable. In the other limit, if its carbon can also become graphite with no barrier, which may be too easy, the precursor alone first goes on depositing at 300 °C in rev-vdW-DF2. Only bare C atoms and chains become graphite, so any other fragments can jam the face, and delay that by over 100 K.", "rev-vdW-DF2": 323.0, "r²SCAN+rVV10": 323.0, "optB88-vdW": 323.0}], "agreement": {"margin": 25.0, "all methods": {"on_each_member's_sign": {"agree": 3, "disagree": 0}, "on_each_pair's_order": {"agree": 0, "disagree": 0, "too_close_to_tell": 3}}, "r²SCAN+rVV10 against rev-vdW-DF2": {"on_each_member's_sign": {"agree": 3, "disagree": 0}, "on_each_pair's_order": {"agree": 0, "disagree": 0, "too_close_to_tell": 3}, "mean_difference": 0.0, "mean_absolute_difference_as_percent_of_the_mean_size": 0.0, "mean_absolute_difference_in_changes_between_members_as_percent_of_their_mean_size": null}, "optB88-vdW against rev-vdW-DF2": {"on_each_member's_sign": {"agree": 3, "disagree": 0}, "on_each_pair's_order": {"agree": 0, "disagree": 0, "too_close_to_tell": 3}, "mean_difference": 0.0, "mean_absolute_difference_as_percent_of_the_mean_size": 0.0, "mean_absolute_difference_in_changes_between_members_as_percent_of_their_mean_size": null}}}, {"quantity": "the lowest temperature at which the precursor by itself goes on depositing if its carbon can also become graphite with no barrier, in K", "methods_and_checks": ["Our own mean-field simulations of thermal ALD on one face of the film, every 25 °C from 50 to 650 °C, with rate constants from plane-wave DFT: rev-vdW-DF2's structures and vibrations, and each functional's single points. Doses are 10 Pa of the precursor for 2 s and 100 Pa of each co-reactant for 10 s. optB88-vdW is close kin to rev-vdW-DF2, and RPBE has no dispersion, which can give a molecule a false barrier to landing. The model has only the film's own surface and buries free carbon only where a quantity says so, so it can miss the decomposition that ends a real window. It assumes that by-products never return, so that an uphill cycle can run, that a dose of Si or B limits itself, and that just one layer of a compound film can react in a cycle, and mixes freely. It also assumes that H and a co-reactant's own species don't crowd the precursor's, though in DFT's layers they do. Many windows rest on that, so a note gives rev-vdW-DF2's value with shared crowding where it differs. Each cycle has its own list of steps, whose choice can change a carbon-bearing precursor's growth hundreds of times, and decide whether there is any. A full layer can jam, since a step's products need their whole size in it, which can give a false lack of growth. Growth can be very sensitive to those sizes: making one residue 7% smaller cut one cycle's a hundredfold, and giving fragments that differ only in H their own sizes, in place of one, moved some onsets by over 200 K, in several functionals alike. Growth counts as the film's where it's near its composition, the precursor doesn't go on depositing with its residues, and no one foreign solid stays favoured, with over one atom a nm² of its foreign elements on the face, through all the doses (in unlimited growth, the precursor's) of the last cycle, or of most of the last ones where they swing. One usually is after some dose, so a real film may be impure. Growth doesn't count as self-limited where a longer dose of the precursor, or of a co-reactant with Al or Zn, was found to raise the deposit steeply, to several layers. All four functionals put every checked deposition from a halide, a carbonyl or RuO4 too far uphill, by about half of its enthalpy's mean size, so a lack of growth, or etching, may be false even where they agree. This model missed our pass mark against published processes (70% of each outcome right, and temperatures within 50 K, better than guessing their median and 75% in order). So did an earlier version, whose cases guided its changes. It ran at its own doses, on flat faces, and is fitted to no case, but wasn't built blind to any. Growth counted, self-limited or not, at any temperature that the paper tried, unless one foreign solid stayed favoured. The figures are rev-vdW-DF2's. Its new cases are too few for a pass. Of 6 processes that grew the metal, it grew it in 3, but all of those are just old cases with one more dose. In 6 that grew an oxide or a nitride, it grew no metal, but nothing else either. For 7 precursors, its temperatures of decomposition were a mean 219 K from the published ones (42% of the absolute temperature; +162 K with its sign), or 120 K (23%; +40 K) if their carbon can become graphite, against 85 K for guessing their median. Many of the published ones are only upper bounds, and one is disputed. On the old cases, which are no test of the changes, it grew the metal in 19 of the 24 that did (RPBE in 4, and rev-vdW-DF2 in 2 if every adsorbate crowds every other), and wrongly in 3 of the 11 that didn't. It was off by 78 K (16%; +58 K) in 18 lowest reported temperatures of growth, against 47 K for guessing, and by 267 K (50%; +255 K) in 8 of decomposition, or 126 K (24%; +37 K) with graphite, against 86 K. Temperatures outside 50 to 650 °C count as those ends, and without graphite 9 of the 15 precursors didn't decompose below 650 °C. Most of the processes that grew the metal burn the ligands of Ru, Rh or Ir, and none confirms the model's growth from a chloride, or of a silicide or an aluminide. The model also missed our pass mark on published processes for Co, Cu, Ni, Pt, W and four nitrides, with no silicide or aluminide among them. They were listed beforehand, but the model was then changed after runs on closely related cycles, and a few weren't calculated. In rev-vdW-DF2 it grew the metal in 13 of 15 that did (7 if every adsorbate crowds every other, and 4 in RPBE), though two of those were only a Cu precursor's own decomposition. The count stayed at 13 until more of nitrogen's steps were added, which made it 14, but that came after these results had been seen, so the gain is no test. It grew the metal in just 2 of 12 more that had been set aside as poorer tests. It grew a conducting nitride in 2 of 10 that did, and only from 450 °C. Of 28 that gave an oxide, another nitride or nothing, it wrongly grew the conductor in 11 (4 with that crowding), and nothing in 14. With O₂ or O₃ as the only co-reactant, all 12 processes of Co, Cu, Ni and W really gave oxides, but it gave the metal in 7. It was off by a mean 122 K (23% of the absolute temperature; +89 K with its sign) in 11 lowest reported temperatures of growth, most of all on the nitrides, against 79 K for guessing their median. In 11 temperatures of decomposition, many only bounds and none on Cu or Ni, it was off by 264 K (51%; +264 K), or 135 K (26%; +84 K) with graphite, against 66 K. Those figures count as 650 °C the 2 that didn't grow below that, and the 7 that didn't decompose (1 with graphite)."], "members": [{"member": "Rh(100)", "note": "No temperature can be given in RPBE. The precursor's carbon has no sink in the model's main runs, so any that stays shuts the face, and limits the growth by assumption. A lack of deposition by the precursor alone, or a window's upper end, is therefore no sign that it's stable. In the other limit, if its carbon can also become graphite with no barrier, which may be too easy, the precursor alone first goes on depositing at 275 °C in rev-vdW-DF2. Only bare C atoms and chains become graphite, so any other fragments can jam the face, and delay that by over 100 K.", "rev-vdW-DF2": 548.0, "r²SCAN+rVV10": 598.0, "optB88-vdW": 573.0}, {"member": "Rh(111)", "note": "No temperature can be given in RPBE. The precursor's carbon has no sink in the model's main runs, so any that stays shuts the face, and limits the growth by assumption. A lack of deposition by the precursor alone, or a window's upper end, is therefore no sign that it's stable. In the other limit, if its carbon can also become graphite with no barrier, which may be too easy, the precursor alone first goes on depositing at 375 °C in rev-vdW-DF2. Only bare C atoms and chains become graphite, so any other fragments can jam the face, and delay that by over 100 K.", "rev-vdW-DF2": 648.0, "r²SCAN+rVV10": 673.0, "optB88-vdW": 673.0}, {"member": "Rh(211)", "note": "No temperature can be given in RPBE. With shared crowding, 598 K. In the model all sites are alike, and each fragment and top has the best place that was found, so on this face every site can act as the step's edge, and the terraces have no paths of their own. As the precursor lands, a ligand already lets go of much of its hold on the metal, so its binding includes that, and its first barriers aren't those of the whole molecule. Whether a search finds such a form is partly chance, and can make similar precursors' binding differ by over 2 eV. The precursor's carbon has no sink in the model's main runs, so any that stays shuts the face, and limits the growth by assumption. A lack of deposition by the precursor alone, or a window's upper end, is therefore no sign that it's stable. In the other limit, if its carbon can also become graphite with no barrier, which may be too easy, the precursor alone first goes on depositing at 300 °C in rev-vdW-DF2. Only bare C atoms and chains become graphite, so any other fragments can jam the face, and delay that by over 100 K.", "rev-vdW-DF2": 573.0, "r²SCAN+rVV10": 623.0, "optB88-vdW": 598.0}], "agreement": {"margin": 25.0, "all methods": {"on_each_member's_sign": {"agree": 3, "disagree": 0}, "on_each_pair's_order": {"agree": 2, "disagree": 0, "too_close_to_tell": 1}}, "r²SCAN+rVV10 against rev-vdW-DF2": {"on_each_member's_sign": {"agree": 3, "disagree": 0}, "on_each_pair's_order": {"agree": 2, "disagree": 0, "too_close_to_tell": 1}, "mean_difference": 41.7, "mean_absolute_difference_as_percent_of_the_mean_size": 7.1, "mean_absolute_difference_in_changes_between_members_as_percent_of_their_mean_size": 25.0}, "optB88-vdW against rev-vdW-DF2": {"on_each_member's_sign": {"agree": 3, "disagree": 0}, "on_each_pair's_order": {"agree": 2, "disagree": 0, "too_close_to_tell": 1}, "mean_difference": 25.0, "mean_absolute_difference_as_percent_of_the_mean_size": 4.2, "mean_absolute_difference_in_changes_between_members_as_percent_of_their_mean_size": 0.0}}}, {"quantity": "the width of the film's window of self-limited growth up to 400 °C, in K (25 for each temperature in it)", "methods_and_checks": ["Our own mean-field simulations of thermal ALD on one face of the film, every 25 °C from 50 to 650 °C, with rate constants from plane-wave DFT: rev-vdW-DF2's structures and vibrations, and each functional's single points. Doses are 10 Pa of the precursor for 2 s and 100 Pa of each co-reactant for 10 s. optB88-vdW is close kin to rev-vdW-DF2, and RPBE has no dispersion, which can give a molecule a false barrier to landing. The model has only the film's own surface and buries free carbon only where a quantity says so, so it can miss the decomposition that ends a real window. It assumes that by-products never return, so that an uphill cycle can run, that a dose of Si or B limits itself, and that just one layer of a compound film can react in a cycle, and mixes freely. It also assumes that H and a co-reactant's own species don't crowd the precursor's, though in DFT's layers they do. Many windows rest on that, so a note gives rev-vdW-DF2's value with shared crowding where it differs. Each cycle has its own list of steps, whose choice can change a carbon-bearing precursor's growth hundreds of times, and decide whether there is any. A full layer can jam, since a step's products need their whole size in it, which can give a false lack of growth. Growth can be very sensitive to those sizes: making one residue 7% smaller cut one cycle's a hundredfold, and giving fragments that differ only in H their own sizes, in place of one, moved some onsets by over 200 K, in several functionals alike. Growth counts as the film's where it's near its composition, the precursor doesn't go on depositing with its residues, and no one foreign solid stays favoured, with over one atom a nm² of its foreign elements on the face, through all the doses (in unlimited growth, the precursor's) of the last cycle, or of most of the last ones where they swing. One usually is after some dose, so a real film may be impure. Growth doesn't count as self-limited where a longer dose of the precursor, or of a co-reactant with Al or Zn, was found to raise the deposit steeply, to several layers. All four functionals put every checked deposition from a halide, a carbonyl or RuO4 too far uphill, by about half of its enthalpy's mean size, so a lack of growth, or etching, may be false even where they agree. This model missed our pass mark against published processes (70% of each outcome right, and temperatures within 50 K, better than guessing their median and 75% in order). So did an earlier version, whose cases guided its changes. It ran at its own doses, on flat faces, and is fitted to no case, but wasn't built blind to any. Growth counted, self-limited or not, at any temperature that the paper tried, unless one foreign solid stayed favoured. The figures are rev-vdW-DF2's. Its new cases are too few for a pass. Of 6 processes that grew the metal, it grew it in 3, but all of those are just old cases with one more dose. In 6 that grew an oxide or a nitride, it grew no metal, but nothing else either. For 7 precursors, its temperatures of decomposition were a mean 219 K from the published ones (42% of the absolute temperature; +162 K with its sign), or 120 K (23%; +40 K) if their carbon can become graphite, against 85 K for guessing their median. Many of the published ones are only upper bounds, and one is disputed. On the old cases, which are no test of the changes, it grew the metal in 19 of the 24 that did (RPBE in 4, and rev-vdW-DF2 in 2 if every adsorbate crowds every other), and wrongly in 3 of the 11 that didn't. It was off by 78 K (16%; +58 K) in 18 lowest reported temperatures of growth, against 47 K for guessing, and by 267 K (50%; +255 K) in 8 of decomposition, or 126 K (24%; +37 K) with graphite, against 86 K. Temperatures outside 50 to 650 °C count as those ends, and without graphite 9 of the 15 precursors didn't decompose below 650 °C. Most of the processes that grew the metal burn the ligands of Ru, Rh or Ir, and none confirms the model's growth from a chloride, or of a silicide or an aluminide. The model also missed our pass mark on published processes for Co, Cu, Ni, Pt, W and four nitrides, with no silicide or aluminide among them. They were listed beforehand, but the model was then changed after runs on closely related cycles, and a few weren't calculated. In rev-vdW-DF2 it grew the metal in 13 of 15 that did (7 if every adsorbate crowds every other, and 4 in RPBE), though two of those were only a Cu precursor's own decomposition. The count stayed at 13 until more of nitrogen's steps were added, which made it 14, but that came after these results had been seen, so the gain is no test. It grew the metal in just 2 of 12 more that had been set aside as poorer tests. It grew a conducting nitride in 2 of 10 that did, and only from 450 °C. Of 28 that gave an oxide, another nitride or nothing, it wrongly grew the conductor in 11 (4 with that crowding), and nothing in 14. With O₂ or O₃ as the only co-reactant, all 12 processes of Co, Cu, Ni and W really gave oxides, but it gave the metal in 7. It was off by a mean 122 K (23% of the absolute temperature; +89 K with its sign) in 11 lowest reported temperatures of growth, most of all on the nitrides, against 79 K for guessing their median. In 11 temperatures of decomposition, many only bounds and none on Cu or Ni, it was off by 264 K (51%; +264 K), or 135 K (26%; +84 K) with graphite, against 66 K. Those figures count as 650 °C the 2 that didn't grow below that, and the 7 that didn't decompose (1 with graphite)."], "members": [{"member": "Rh(100)", "note": "The precursor's carbon has no sink in the model's main runs, so any that stays shuts the face, and limits the growth by assumption. A lack of deposition by the precursor alone, or a window's upper end, is therefore no sign that it's stable. In the other limit, if its carbon can also become graphite with no barrier, which may be too easy, the precursor alone first goes on depositing at 275 °C in rev-vdW-DF2. Only bare C atoms and chains become graphite, so any other fragments can jam the face, and delay that by over 100 K.", "rev-vdW-DF2": 0.0, "r²SCAN+rVV10": 0.0, "optB88-vdW": 0.0, "RPBE": 0.0}, {"member": "Rh(111)", "note": "The precursor's carbon has no sink in the model's main runs, so any that stays shuts the face, and limits the growth by assumption. A lack of deposition by the precursor alone, or a window's upper end, is therefore no sign that it's stable. In the other limit, if its carbon can also become graphite with no barrier, which may be too easy, the precursor alone first goes on depositing at 375 °C in rev-vdW-DF2. Only bare C atoms and chains become graphite, so any other fragments can jam the face, and delay that by over 100 K.", "rev-vdW-DF2": 0.0, "r²SCAN+rVV10": 0.0, "optB88-vdW": 0.0, "RPBE": 0.0}, {"member": "Rh(211)", "note": "In the model all sites are alike, and each fragment and top has the best place that was found, so on this face every site can act as the step's edge, and the terraces have no paths of their own. As the precursor lands, a ligand already lets go of much of its hold on the metal, so its binding includes that, and its first barriers aren't those of the whole molecule. Whether a search finds such a form is partly chance, and can make similar precursors' binding differ by over 2 eV. The precursor's carbon has no sink in the model's main runs, so any that stays shuts the face, and limits the growth by assumption. A lack of deposition by the precursor alone, or a window's upper end, is therefore no sign that it's stable. In the other limit, if its carbon can also become graphite with no barrier, which may be too easy, the precursor alone first goes on depositing at 300 °C in rev-vdW-DF2. Only bare C atoms and chains become graphite, so any other fragments can jam the face, and delay that by over 100 K.", "rev-vdW-DF2": 0.0, "r²SCAN+rVV10": 0.0, "optB88-vdW": 0.0, "RPBE": 0.0}], "agreement": {"margin": 25.0, "all methods but RPBE": {"on_each_member's_sign": {"agree": 0, "disagree": 0, "too_close_to_tell": 3}, "on_each_pair's_order": {"agree": 0, "disagree": 0, "too_close_to_tell": 3}}, "all methods": {"on_each_member's_sign": {"agree": 0, "disagree": 0, "too_close_to_tell": 3}, "on_each_pair's_order": {"agree": 0, "disagree": 0, "too_close_to_tell": 3}}, "r²SCAN+rVV10 against rev-vdW-DF2": {"on_each_member's_sign": {"agree": 0, "disagree": 0, "too_close_to_tell": 3}, "on_each_pair's_order": {"agree": 0, "disagree": 0, "too_close_to_tell": 3}, "mean_difference": 0.0, "mean_absolute_difference_as_percent_of_the_mean_size": null, "mean_absolute_difference_in_changes_between_members_as_percent_of_their_mean_size": null}, "optB88-vdW against rev-vdW-DF2": {"on_each_member's_sign": {"agree": 0, "disagree": 0, "too_close_to_tell": 3}, "on_each_pair's_order": {"agree": 0, "disagree": 0, "too_close_to_tell": 3}, "mean_difference": 0.0, "mean_absolute_difference_as_percent_of_the_mean_size": null, "mean_absolute_difference_in_changes_between_members_as_percent_of_their_mean_size": null}, "RPBE against rev-vdW-DF2": {"on_each_member's_sign": {"agree": 0, "disagree": 0, "too_close_to_tell": 3}, "on_each_pair's_order": {"agree": 0, "disagree": 0, "too_close_to_tell": 3}, "mean_difference": 0.0, "mean_absolute_difference_as_percent_of_the_mean_size": null, "mean_absolute_difference_in_changes_between_members_as_percent_of_their_mean_size": null}}}]}